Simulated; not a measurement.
{"formula": "Ag4Mo5O17", "space_group": "P-1", "property": "Bader charges", "method": {"name": "r²SCAN, with Bader's analysis of the density", "program": "our DFT code", "known_error": "In our tests on over 100 crystals, our DFT code's and VASP's mean charges of an element differed by 0.01 e in the median, and by about 0.3 e at most, in perchlorates, where our DFT code's match a calculation with all the electrons."}, "notes": ["Sites are numbered by element in the order of the structure's list, and are given only where an element's atoms differ by 0.05 e or more.", "A Bader charge is not an oxidation state: in a salt it's usually smaller, and in an alloy it also counts how the atoms share the space.", "Our own script averages the atoms' charges, and gives any maximum of the density on a bond between two like atoms of a non-metal or metalloid to those atoms.", "The remaining notes are on the crystal's structure and ground state.", "r²SCAN puts Cu's and Ag's filled d levels too high, so such a compound's gap is typically 0.8 to 1.5 eV too narrow, and can close."], "values": {"mean_charges_e": {"Ag": 0.81, "Mo": 2.76, "O": -1.0}, "charges_of_unlike_sites_e": {"Ag1": 0.87, "Ag2": 0.85, "Ag3": 0.77, "Ag4": 0.77, "O1": -0.93, "O2": -0.89, "O3": -0.96, "O4": -1.03, "O5": -0.89, "O6": -0.99, "O7": -1.07, "O8": -0.88, "O9": -0.91, "O10": -0.97, "O11": -1.16, "O12": -1.07, "O13": -0.96, "O14": -1.08, "O15": -1.0, "O16": -1.16, "O17": -1.13}, "mean_basin_volumes_Å3": {"Ag": 18.7, "Mo": 9.4, "O": 14.0}}, "structure": {"cell": {"a": 7.255, "b": 9.674, "c": 11.415, "alpha": 108.03, "beta": 92.97, "gamma": 106.81}, "sites": [["Ag", "2i", 0.0476, 0.2896, 0.0809], ["Ag", "2i", 0.1741, 0.8949, 0.2727], ["Ag", "2i", 0.2127, 0.7707, 0.5325], ["Ag", "2i", 0.3086, 0.4786, 0.4068], ["Mo", "2i", 0.157, 0.4499, 0.6818], ["Mo", "2i", 0.268, 0.0459, 0.8509], ["Mo", "2i", 0.3635, 0.1861, 0.6208], ["Mo", "2i", 0.375, 0.628, 0.0265], ["Mo", "2i", 0.4913, 0.2128, 0.1908], ["O", "2i", 0.0359, 0.4893, 0.2644], ["O", "2i", 0.0641, 0.0921, 0.8942], ["O", "2i", 0.0982, 0.3956, 0.5172], ["O", "2i", 0.1128, 0.267, 0.7028], ["O", "2i", 0.1684, 0.6733, 0.0642], ["O", "2i", 0.2284, 0.8623, 0.8626], ["O", "2i", 0.2305, 0.0077, 0.679], ["O", "2i", 0.2301, 0.1006, 0.4738], ["O", "2i", 0.28, 0.2565, 0.2192], ["O", "2i", 0.331, 0.4428, 0.0318], ["O", "2i", 0.3392, 0.5891, 0.8501], ["O", "2i", 0.3383, 0.6624, 0.6649], ["O", "2i", 0.4105, 0.8418, 0.3975], ["O", "2i", 0.4314, 0.3921, 0.646], ["O", "2i", 0.439, 0.0264, 0.1986], ["O", "2i", 0.4493, 0.1665, 0.0079], ["O", "2i", 0.4458, 0.2482, 0.8285]], "relaxed_in": "r²SCAN", "starting_structure": "a guess, made by putting other elements into another crystal's structure, and relaxing or resizing it with learned potentials"}, "ground_state": {"method": "r²SCAN", "program": "our DFT code", "energy_above_hull_meV_per_atom": 0, "magnetic_order": "none"}, "run_times": {"this_property": ["Our DFT code, r²SCAN single point with Bader charges (52 atoms, 60 k-points): 74 s on 16 vCPUs (AMD EPYC)."]}}